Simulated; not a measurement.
{"material": "Fm-3m CrN(100) on F-43m CdS(100)", "family": "junctions of semiconductors and insulators", "design": {"substrate": "CdS F-43m", "film": "CrN", "fit": 1}, "method": "One abrupt interface between two stoichiometric slabs in vacuum, at 0 K, with the film strained to the substrate. Indices are on the axes of each space group's standard setting. Each crystal was relaxed beforehand in r²SCAN+rVV10 in VASP. The learned potential PET-MAD ranked its faces and endings, and with D3 chose the arrangement, and but for magnetic metals and some other magnets set the film's thinning and inner displacements and each slab's far face, which DFT holds as they are. r²SCAN+rVV10 in our DFT code (PAW, 480 eV, dipole correction) relaxed up to 6 Å on each side of the interface, and the same atoms of each slab alone, for up to three pairs of endings. The values are those of the pair with the highest work of separation less the cost of its two cuts, which is the potential's less what the bare slabs gain in DFT. Band edges are those of the unstrained bulk crystals in HSE06, plus any spin–orbit shift from r²SCAN in VASP, lined up by the atoms' potentials in each slab's middle, and followed to the interface along any field there.", "check_against_measurements": {"summary": "The valence offsets were compared with published measurements on 103 pairs, whatever face was measured, and the conduction offsets on 40, many of them derived from measured gaps. They were 0.91 and 0.93 eV off (root mean square). Half of the valence offsets were within 0.38 eV, but 19 missed by over 1 eV, and the worst by 3.9 eV. Sorted afterwards, those with a face that is said to be made neutral by a partly filled plane, or with a warning of a field, did no better than predicting no change, and those with a gap of over 6 eV were about 1.2 eV off. The work and the dipole are unchecked. About a fifth of the library was added after this comparison: most of its magnets, ordered alloys and semimetals, every crystal of over 24 atoms, and those with Pr, Nd or a noble gas.", "properties": {"valence offset": {"bar": "missed, with a mean error in a change of 0.92 eV, against a bar of 0.35 and 1.76 for predicting no change", "least_change_taken_as_resolved": "0.95 eV"}, "conduction offset": {"bar": "missed, with a mean error in a change of 0.70 eV, against a bar of 0.35 and 1.42 for predicting no change", "least_change_taken_as_resolved": "0.95 eV"}}}, "known_limit": "Our DFT code often warns that a k-mesh, which is shifted off Γ, lacks the crystal's symmetry. For 107 bulk crystals with that warning, the HSE06 gaps were within 0.1 eV of VASP's. Its effect on the slabs is untested.", "warnings": ["Real CrN has another antiferromagnetic order than this one.", "HSE06 can miss a magnet's gap by over 1 eV. It makes those of iron(III)'s and chromium(III)'s oxides too wide, and those of manganese(II)'s compounds too narrow.", "Nothing tests how far the two crystals would react in time, or whether this interface could be grown. Other faces, endings or oxygen contents can give very different values."], "caution": "Some of these results are doubtful; see the notes after them.", "substrate": {"formula": "CdS", "space_group": "F-43m", "lattice_lengths_A": [5.862, 5.862, 5.862], "face": "(100)", "cells_in_the_ending": 2, "outer_planes_before_relaxing": "Cd, S₂ at 1.5 Å, Cd₂ at 2.9 Å", "on_the_relaxed_bare_face": "each element's outermost atom lies at a depth of 0.0 Å for Cd and 0.2 Å for S", "hse06_gap_eV": 2.11, "r2scan_rvv10_gap_without_spin_orbit_coupling_eV": 1.5, "spin_orbit_coupling_included": true, "bare_ionisation_energy_eV": 6.21, "bare_electron_affinity_eV": 4.1}, "film": {"formula": "CrN", "space_group": "Fm-3m", "lattice_lengths_A": [4.15, 4.15, 4.15], "face": "(100)", "cells_in_the_ending": 1, "outer_planes_before_relaxing": "Cr₂N₂, Cr₂N₂ at 2.1 Å", "on_the_relaxed_bare_face": "each element's outermost atom lies at a depth of 0.0 Å for N and 0.1 Å for Cr", "space_group_note": "The group is that without the spins. The cell was relaxed in a magnetic order of lower symmetry.", "note": "The lattice lengths are the unstrained crystal's, and the bare levels the strained film's.", "hse06_gap_eV": 1.62, "r2scan_rvv10_gap_without_spin_orbit_coupling_eV": 0.29, "spin_orbit_coupling_included": false, "bare_ionisation_energy_eV": 4.92, "bare_electron_affinity_eV": 3.3}, "fit": "2 cells of CrN(100) on 2 of CdS(100), with [011] along [001], in 34.4 Å² and 120 atoms; the film is strained by +1.7% and −1.8% in the plane and +0.1% along its normal", "values": {"valence_offset_eV": 1.24, "conduction_offset_eV": 0.75, "work_of_separation_J_per_m2": 0.98, "shortest_distance_across_A": 2.27, "interface_dipole_eV": -0.05, "alignment": "staggered (type II), with the lower conduction edge in CdS and the higher valence edge in CrN"}, "standard_errors": {"valence_offset_eV": 0.2, "conduction_offset_eV": 0.2, "interface_dipole_eV": 0.2}, "definitions": {"valence_offset_eV": "The film's valence edge less the substrate's.", "conduction_offset_eV": "The film's conduction edge less the substrate's.", "work_of_separation_J_per_m2": "The energy to part the interface into two relaxed slabs, with the film still strained.", "shortest_distance_across_A": "The shortest distance between an atom of the substrate and one of the film.", "interface_dipole_eV": "How far joining raises the film's levels against the substrate's, from where a common vacuum level puts them.", "standard_errors": "Rough allowances for tied endings, a field in a slab, charge in r²SCAN's bands or a semimetal's gap on the k-mesh. They aren't statistical, and leave out the method's own error."}, "search": ["the learned potential PET-MAD, with D3's dispersion, relaxed 32 placings of 2 pairs of endings, and has a work of separation of 0.80 J/m² for this one", "CdS(100) is made neutral by a partly filled outer plane, and ends, before relaxing and in 2 cells of its face, in Cd, S₂ at 1.5 Å, Cd₂ at 2.9 Å", "CrN ends, before relaxing and in one cell of its face, in Cr₂N₂, Cr₂N₂ at 2.1 Å", "the potential has no spin, and was given Al in place of Cr", "in the search, magnetic CrN kept its bulk's structure throughout"], "other_endings": ["in the same DFT with CdS ending in S, Cd₂ at 1.5 Å, S₂ at 2.9 Å, which ranks 0.69 J/m² behind: valence offset +1.21 eV, conduction offset +0.72 eV, dipole −1.70 eV and work of separation 0.60 J/m², with a bare ionisation energy of 7.82 eV for CdS and Cr–S nearest across (its joined cell's furthest atom, of S, moved 0.74 Å; less sure, for charge in r²SCAN's own bands)"], "bonding": "shortest distance across 2.27 Å (N–Cd, the film's atom first); contacts within 1.17 times their covalent radii and 0.7 Å of both atoms' shortest: N–Cd 2.9 per nm² at 2.27 Å, Cr–S 5.8 per nm² at 2.66 Å", "magnetism": ["bulk CrN is antiferromagnetic, with 2.8 µB on Cr, which came lowest from 3 collinear starts in VASP's r²SCAN before it was relaxed, by 23 meV for each magnetic atom; longer and non-collinear orders weren't tried, and the real crystal's may differ", "in our DFT code's spheres, which differ from VASP's, its magnetic atoms nearest the interface have 2.3 to 2.4 µB on Cr, against 2.3 µB on Cr at the bare face; inside the slab they have 2.3 to 2.4 µB on Cr", "CrN's cells are counted as magnetic ones, and its slab's moments needn't cancel", "with spins started as in the bulk, the joined cell has 0.0 µB, and its parts 0.0"], "moments_of_the_structures_atoms_bohr_magnetons": [-0.0, 0.0, 0.0, 0.0, -0.0, 0.0, 0.0, -0.0, 0.0, 0.0, 0.0, 0.0, 0.0, 0.0, 0.0, 0.0, 0.0, 0.0, 0.0, 0.0, 0.0, 0.0, -0.0, 0.0, -0.0, -0.0, 0.0, 0.0, 0.0, 0.02, -0.01, 0.0, 2.41, -0.0, -2.41, 0.0, 2.35, 0.04, -2.35, -0.04, 2.36, -0.0, -2.36, 0.0, 2.36, -0.0, -2.36, 0.0, 2.36, 0.0, -2.36, -0.0, 2.36, -0.0, -2.36, -0.0, 2.36, -0.0, -2.36, -0.0, 2.36, 0.0, -2.35, -0.0, 2.36, 0.0, -2.34, 0.01, 2.3, -0.03, -2.33, 0.02, 2.37, -0.01, -2.26, -0.0, 2.41, -0.0, -2.41, 0.0, 2.35, 0.04, -2.35, -0.04, 2.36, -0.0, -2.36, 0.0, 2.36, -0.0, -2.36, 0.0, 2.36, 0.0, -2.36, -0.0, 2.36, 0.0, -2.36, 0.0, 2.36, 0.0, -2.36, -0.0, 2.35, 0.0, -2.34, -0.0, 2.35, 0.0, -2.36, 0.0, 2.28, -0.02, -2.29, 0.04, 2.26, -0.0, -2.36, -0.0], "structure": {"cell_A": [[4.145, 4.145, 0.0], [-4.145, 4.145, 0.0], [0.0, 0.0, 57.6]], "symbols": "Cd S S Cd Cd S S Cd Cd S S Cd Cd S S Cd Cd S S Cd Cd S S Cd Cd S S Cd Cd S S Cd Cr N Cr N Cr N Cr N Cr N Cr N Cr N Cr N Cr N Cr N Cr N Cr N Cr N Cr N Cr N Cr N Cr N Cr N Cr N Cr N Cr N Cr N Cr N Cr N Cr N Cr N Cr N Cr N Cr N Cr N Cr N Cr N Cr N Cr N Cr N Cr N Cr N Cr N Cr N Cr N Cr N Cr N Cr N Cr N", "substrate_atoms": 32, "positions_from_the_learned_potential_A": [[0.0, 8.28, 6.67], [1.82, 4.14, 6.87], [-1.82, 4.14, 6.87], [-2.07, 6.21, 8.36], [2.07, 6.22, 8.36], [0.0, 2.06, 9.84], [-0.0, 6.23, 9.84], [-0.0, 0.0, 11.29], [-0.0, 4.15, 11.29], [2.07, 4.15, 12.76], [-2.07, 4.15, 12.76], [-2.07, 6.22, 14.22], [-2.07, 2.07, 14.22], [-0.0, 2.07, 15.69], [-0.0, 6.22, 15.69], [-4.15, 4.15, 17.15], [0.0, 4.15, 17.15], [2.07, 4.15, 18.62], [-2.07, 4.15, 18.62], [2.07, 2.07, 20.08], [-2.07, 2.07, 20.08], [-0.0, 2.07, 21.55], [-0.0, 6.22, 21.55], [-4.15, 4.15, 23.02], [0.0, 4.15, 23.02], [2.06, 4.14, 24.48], [-2.06, 4.14, 24.48], [-2.07, 6.21, 25.94], [2.07, 6.21, 25.94], [0.0, 1.8, 27.41], [0.0, 6.48, 27.41], [-0.0, 4.14, 27.74], [-0.74, 2.81, 50.93], [1.33, 2.81, 50.93], [-2.81, 4.88, 50.93], [-0.74, 4.88, 50.93], [1.41, 2.73, 48.86], [-2.74, 4.8, 48.86], [-0.66, 4.8, 48.86], [-0.66, 2.73, 48.86], [-2.66, 4.73, 46.79], [-0.59, 4.73, 46.79], [-0.59, 2.66, 46.79], [1.48, 2.66, 46.79], [-0.51, 4.65, 44.71], [-0.51, 2.58, 44.71], [1.56, 2.58, 44.71], [-2.59, 4.65, 44.71], [-0.44, 2.51, 42.64], [1.63, 2.51, 42.64], [-2.51, 4.58, 42.64], [-0.44, 4.58, 42.64], [1.71, 2.43, 40.56], [-2.44, 4.5, 40.56], [-0.36, 4.5, 40.56], [-0.36, 2.43, 40.56], [-2.36, 4.43, 38.49], [-0.29, 4.43, 38.49], [-0.29, 2.36, 38.49], [1.78, 2.36, 38.49], [-0.21, 4.35, 36.42], [-0.21, 2.28, 36.42], [1.86, 2.28, 36.42], [-2.28, 4.35, 36.42], [-0.14, 2.21, 34.34], [1.94, 2.21, 34.34], [-2.21, 4.28, 34.34], [-0.14, 4.28, 34.34], [2.01, 2.13, 32.27], [-2.13, 4.2, 32.27], [-0.06, 4.2, 32.27], [-0.06, 2.13, 32.27], [0.01, 6.2, 30.19], [0.01, 4.13, 30.19], [2.09, 4.13, 30.19], [-2.06, 6.2, 30.19], [1.33, 4.88, 50.93], [3.41, 4.88, 50.93], [-0.74, 6.95, 50.93], [1.33, 6.95, 50.93], [3.48, 4.8, 48.86], [-0.66, 6.88, 48.86], [1.41, 6.88, 48.86], [1.41, 4.8, 48.86], [-0.59, 6.8, 46.79], [1.48, 6.8, 46.79], [1.48, 4.73, 46.79], [3.56, 4.73, 46.79], [1.56, 6.73, 44.71], [1.56, 4.65, 44.71], [3.63, 4.65, 44.71], [-0.51, 6.73, 44.71], [1.63, 4.58, 42.64], [3.71, 4.58, 42.64], [-0.44, 6.65, 42.64], [1.63, 6.65, 42.64], [3.78, 4.5, 40.56], [-0.36, 6.58, 40.56], [1.71, 6.58, 40.56], [1.71, 4.5, 40.56], [-0.29, 6.5, 38.49], [1.78, 6.5, 38.49], [1.78, 4.43, 38.49], [3.86, 4.43, 38.49], [1.86, 6.43, 36.42], [1.86, 4.35, 36.42], [3.93, 4.35, 36.42], [-0.21, 6.43, 36.42], [1.94, 4.28, 34.34], [4.01, 4.28, 34.34], [-0.14, 6.35, 34.34], [1.94, 6.35, 34.34], [4.08, 4.2, 32.27], [-0.06, 6.28, 32.27], [2.01, 6.28, 32.27], [2.01, 4.2, 32.27], [-2.06, 4.13, 30.19], [2.09, 6.2, 30.19], [0.01, 2.06, 30.19], [0.01, 8.27, 30.19]], "relaxed_positions_A": [[0.0, 8.28, 6.67], [1.82, 4.14, 6.87], [-1.82, 4.14, 6.87], [-2.07, 6.21, 8.36], [2.07, 6.22, 8.36], [0.0, 2.06, 9.84], [-0.0, 6.23, 9.84], [0.0, 0.0, 11.29], [0.0, 4.15, 11.29], [2.07, 4.15, 12.76], [-2.07, 4.15, 12.76], [-2.07, 6.22, 14.22], [-2.07, 2.07, 14.22], [0.0, 2.07, 15.69], [0.0, 6.22, 15.69], [-4.15, 4.15, 17.15], [0.0, 4.15, 17.15], [2.07, 4.15, 18.62], [-2.07, 4.15, 18.62], [2.07, 2.07, 20.08], [-2.07, 2.07, 20.08], [0.0, 2.07, 21.55], [0.0, 6.22, 21.55], [-4.15, 4.15, 23.02], [0.0, 4.15, 23.02], [2.06, 4.14, 24.49], [-2.06, 4.14, 24.49], [-2.07, 6.22, 25.98], [2.07, 6.21, 25.98], [0.0, 1.77, 27.45], [0.0, 6.51, 27.45], [-0.01, 4.14, 27.85], [-0.74, 2.81, 50.87], [1.34, 2.81, 50.87], [-2.81, 4.88, 50.87], [-0.74, 4.88, 50.87], [1.41, 2.73, 48.79], [-2.73, 4.8, 48.79], [-0.66, 4.8, 48.79], [-0.66, 2.73, 48.79], [-2.66, 4.73, 46.72], [-0.59, 4.73, 46.72], [-0.59, 2.66, 46.72], [1.49, 2.66, 46.72], [-0.51, 4.65, 44.64], [-0.51, 2.58, 44.64], [1.56, 2.58, 44.64], [-2.58, 4.65, 44.64], [-0.44, 2.51, 42.57], [1.64, 2.51, 42.57], [-2.51, 4.58, 42.57], [-0.44, 4.58, 42.57], [1.71, 2.43, 40.5], [-2.43, 4.5, 40.5], [-0.36, 4.5, 40.5], [-0.36, 2.43, 40.5], [-2.36, 4.43, 38.42], [-0.29, 4.43, 38.42], [-0.29, 2.36, 38.42], [1.79, 2.36, 38.42], [-0.21, 4.35, 36.35], [-0.21, 2.28, 36.35], [1.86, 2.28, 36.35], [-2.28, 4.35, 36.35], [-0.14, 2.21, 34.27], [1.93, 2.21, 34.29], [-2.21, 4.28, 34.3], [-0.14, 4.28, 34.27], [2.02, 2.12, 32.2], [-2.14, 4.22, 32.2], [-0.06, 4.2, 32.2], [-0.06, 2.14, 32.18], [0.0, 6.25, 30.1], [0.01, 4.14, 30.12], [2.13, 4.11, 30.25], [-2.07, 6.2, 30.17], [1.34, 4.88, 50.87], [3.41, 4.88, 50.87], [-0.74, 6.95, 50.87], [1.34, 6.95, 50.87], [3.48, 4.8, 48.79], [-0.66, 6.88, 48.79], [1.41, 6.88, 48.79], [1.41, 4.8, 48.79], [-0.59, 6.8, 46.72], [1.49, 6.8, 46.72], [1.49, 4.73, 46.72], [3.56, 4.73, 46.72], [1.56, 6.73, 44.64], [1.56, 4.65, 44.64], [3.63, 4.65, 44.64], [-0.51, 6.73, 44.64], [1.64, 4.58, 42.57], [3.71, 4.58, 42.57], [-0.44, 6.65, 42.57], [1.64, 6.65, 42.57], [3.78, 4.5, 40.5], [-0.36, 6.58, 40.5], [1.71, 6.58, 40.5], [1.71, 4.5, 40.5], [-0.29, 6.5, 38.42], [1.79, 6.5, 38.42], [1.79, 4.43, 38.42], [3.86, 4.43, 38.42], [1.86, 6.43, 36.35], [1.86, 4.35, 36.35], [3.93, 4.35, 36.35], [-0.21, 6.43, 36.35], [1.94, 4.28, 34.3], [4.01, 4.28, 34.3], [-0.14, 6.35, 34.27], [1.93, 6.35, 34.3], [4.09, 4.2, 32.23], [-0.07, 6.28, 32.18], [2.02, 6.27, 32.2], [1.99, 4.22, 32.19], [-2.09, 4.14, 30.24], [2.08, 6.2, 30.18], [0.02, 2.01, 30.1], [0.01, 8.28, 30.22]], "largest_force_eV_per_A": 0.039}, "notes_on_the_results": {"warnings": ["CdS's bare levels, and so the dipole, are those of its partly filled plane, and may be far from a real surface's. So may the line-up, where the crystals hardly bond.", "In r²SCAN's narrower gaps the two crystals' bands overlap, so charge that passes between them may make the offsets too small.", "Alone, the slab of CdS has rearranged, moving an atom of Cd by 1.2 Å, much as in the joined cell. Its bare levels are that slab's, and the work is measured against it."]}, "run_times": ["structure search with the learned potential PET-MAD and D3 (120 atoms): 145 s on 16 vCPUs (AMD EPYC).", "r²SCAN+rVV10 potentials and edges of a bulk crystal in our DFT code, 2 runs (2 to 4 atoms): 5 to 13 s each on 16 vCPUs (AMD EPYC, Intel Xeon).", "HSE06 band edges of a bulk crystal in our DFT code, 2 runs (2 to 4 atoms): 7 to 26 s each on 16 vCPUs (Intel Xeon).", "r²SCAN+rVV10 relaxation of a slab in our DFT code, 5 runs (32 to 120 atoms): 42 to 1,757 s each on 16 vCPUs (AMD EPYC, Intel Xeon).", "r²SCAN+rVV10 single point of a slab in our DFT code, 5 runs (32 to 120 atoms): 18 to 272 s each on 16 vCPUs (AMD EPYC, Intel Xeon)."]}